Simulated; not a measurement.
{"formula": "Ag3SeAt", "space_group": "P2_1", "property": "Bader charges", "method": {"name": "r²SCAN+rVV10, with Bader's analysis of the density", "program": "our DFT code", "known_error": "In our tests on over 100 crystals, our DFT code's and VASP's mean charges of an element differed by 0.01 e in the median, and by about 0.3 e at most, in perchlorates, where our DFT code's match a calculation with all the electrons."}, "notes": ["A Bader charge is not an oxidation state: in a salt it's usually smaller, and in an alloy it also counts how the atoms share the space.", "Our own script averages the atoms' charges, and gives any maximum of the density on a bond between two like atoms of a non-metal or metalloid to those atoms.", "The values leave out spin–orbit coupling.", "The remaining notes are on the crystal's structure and ground state.", "Nearly all the compounds of At from which the hull is built are copies of like elements' compounds, so a missing competing phase is likelier than usual.", "Spin–orbit coupling, left out unless a result names it, is strong in At. In our r²SCAN tests it raised four astatides' formation energies by 0.2 eV per At atom, lowered KAtF₄'s by as much, and narrowed the astatides' gaps by up to 0.9 eV.", "r²SCAN+rVV10 puts Cu's and Ag's filled d levels too high, so such a compound's gap is typically 0.6 to 1.1 eV too narrow, and can close.", "With spin–orbit coupling a gap in r²SCAN+rVV10 is usually too narrow, so it needn't be nearer the real one than the gap without."], "caution": "The crystal's structure or ground state is in some doubt; see the notes after the results.", "values": {"mean_charges_e": {"Ag": 0.26, "Se": -0.54, "At": -0.25}, "mean_basin_volumes_Å3": {"Ag": 20.6, "Se": 25.1, "At": 39.0}}, "structure": {"cell": {"a": 4.729, "b": 4.923, "c": 10.806, "beta": 90.18}, "sites": [["Ag", "2a", -0.03, -0.0043, 0.1775], ["Ag", "2a", 0.1212, 0.817, 0.4546], ["Ag", "2a", 0.2416, 0, 0.7136], ["Se", "2a", 0.3616, 0.5049, 0.6244], ["At", "2a", 0.2714, 0.495, 0.1018]], "relaxed_in": "r²SCAN+rVV10", "starting_structure": "a guess, made by putting other elements into another crystal's structure, with its cell estimated from like compounds, by learned potentials and a fit to DFT's volumes"}, "ground_state": {"method": "r²SCAN+rVV10", "program": "our DFT code", "energy_above_hull_meV_per_atom": 21, "magnetic_order": "none"}, "notes_on_the_results": {"notes": ["The remaining notes are on the crystal's structure and ground state.", "The crystal's relaxation moved far from the starting structure.", "The crystal's strongest bonds, judged by their lengths, formed layers before its relaxation, and now form a three-dimensional network."]}, "run_times": {"this_property": ["Our DFT code, r²SCAN+rVV10 single point with Bader charges (10 atoms, 168 k-points): 20 s on 16 vCPUs (Intel Xeon)."]}}